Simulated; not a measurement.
{"material": "P6₃mc CdSe(10-10) on P-4m2 HgCdTe₂(100) [zincblende (110)]", "family": "junctions of semiconductors and insulators", "design": {"substrate": "HgCdTe2", "film": "CdSe", "fit": 1}, "method": "One abrupt interface between two stoichiometric slabs in vacuum, at 0 K, with the film strained to the substrate. Indices are on the axes of each space group's standard setting. Each crystal was relaxed beforehand in r²SCAN+rVV10 in VASP. The learned potential PET-MAD ranked its faces and endings, and with D3 chose the arrangement, and but for magnetic metals and some other magnets set the film's thinning and inner displacements and each slab's far face, which DFT holds as they are. r²SCAN+rVV10 in our DFT code (PAW, 480 eV, dipole correction) relaxed up to 6 Å on each side of the interface, and the same atoms of each slab alone, for up to three pairs of endings. The values are those of the pair with the highest work of separation less the cost of its two cuts, which is the potential's less what the bare slabs gain in DFT. Band edges are those of the unstrained bulk crystals in HSE06, plus any spin–orbit shift from r²SCAN in VASP, lined up by the atoms' potentials in each slab's middle, and followed to the interface along any field there.", "check_against_measurements": {"summary": "The valence offsets were compared with published measurements on 103 pairs, whatever face was measured, and the conduction offsets on 40, many of them derived from measured gaps. They were 0.91 and 0.93 eV off (root mean square). Half of the valence offsets were within 0.38 eV, but 19 missed by over 1 eV, and the worst by 3.9 eV. Sorted afterwards, those with a face that is said to be made neutral by a partly filled plane, or with a warning of a field, did no better than predicting no change, and those with a gap of over 6 eV were about 1.2 eV off. The work and the dipole are unchecked. About a fifth of the library was added after this comparison: most of its magnets, ordered alloys and semimetals, every crystal of over 24 atoms, and those with Pr, Nd or a noble gas.", "properties": {"valence offset": {"bar": "missed, with a mean error in a change of 0.92 eV, against a bar of 0.35 and 1.76 for predicting no change", "least_change_taken_as_resolved": "0.95 eV"}, "conduction offset": {"bar": "missed, with a mean error in a change of 0.70 eV, against a bar of 0.35 and 1.42 for predicting no change", "least_change_taken_as_resolved": "0.95 eV"}}}, "warnings": ["Spin–orbit coupling may close or invert HgCdTe₂'s gap, which these edges don't allow for, so they may be out by a few tenths of an eV.", "Under this face, HgCdTe₂'s ordered cell has planes with unlike shares of Hg and Cd, where a random alloy's are alike. So its bare levels and the values belong to this ordering and ending, and needn't be the alloy's.", "HgCdTe₂ is a small ordered cell, which stands for a crystal whose mixed atoms are usually disordered. Its gap and band edges may differ from a random one's by a few tenths of an eV.", "Nothing tests how far the two crystals would react in time, or whether this interface could be grown. Other faces, endings or oxygen contents can give very different values."], "substrate": {"formula": "HgCdTe2", "space_group": "P-4m2", "lattice_lengths_A": [4.609, 4.609, 6.555], "face": "(100)", "cells_in_the_ending": 1, "outer_planes_before_relaxing": "CdTe, HgTe at 2.3 Å", "on_the_relaxed_bare_face": "each element's outermost atom lies at a depth of 0.0 Å for Te, 0.8 Å for Cd and 2.4 Å for Hg", "hse06_gap_eV": 0.43, "r2scan_rvv10_gap_without_spin_orbit_coupling_eV": 0.29, "spin_orbit_coupling_included": true, "bare_ionisation_energy_eV": 5.1, "bare_electron_affinity_eV": 4.67}, "film": {"formula": "CdSe", "space_group": "P6_3mc", "lattice_lengths_A": [4.328, 4.328, 7.049], "face": "(10-10)", "cells_in_the_ending": 1, "outer_planes_before_relaxing": "CdSe, CdSe at 1.2 Å", "on_the_relaxed_bare_face": "each element's outermost atom lies at a depth of 0.0 Å for Se and 0.9 Å for Cd", "note": "The lattice lengths are the unstrained crystal's, and the bare levels the strained film's.", "hse06_gap_eV": 1.46, "r2scan_rvv10_gap_without_spin_orbit_coupling_eV": 1.08, "spin_orbit_coupling_included": true, "bare_ionisation_energy_eV": 6.21, "bare_electron_affinity_eV": 4.76}, "fit": "5 cells of CdSe(10-10) on 5 of HgCdTe₂(100), with [1-21-3] along [011], in 151.1 Å² and 220 atoms; the film is strained by +2.3% and −3.2% in the plane and +0.5% along its normal", "values": {"valence_offset_eV": -0.65, "conduction_offset_eV": 0.38, "work_of_separation_J_per_m2": 0.26, "shortest_distance_across_A": 2.8, "interface_dipole_eV": 0.47, "alignment": "straddling (type I), with the lower conduction edge in HgCdTe₂ and the higher valence edge in HgCdTe₂"}, "standard_errors": {}, "definitions": {"valence_offset_eV": "The film's valence edge less the substrate's.", "conduction_offset_eV": "The film's conduction edge less the substrate's.", "work_of_separation_J_per_m2": "The energy to part the interface into two relaxed slabs, with the film still strained.", "shortest_distance_across_A": "The shortest distance between an atom of the substrate and one of the film.", "interface_dipole_eV": "How far joining raises the film's levels against the substrate's, from where a common vacuum level puts them."}, "search": ["the learned potential PET-MAD, with D3's dispersion, relaxed 32 placings of 2 pairs of endings, and has a work of separation of 0.28 J/m² for this one", "HgCdTe₂ ends, before relaxing and in one cell of its face, in CdTe, HgTe at 2.3 Å", "CdSe ends, before relaxing and in one cell of its face, in CdSe, CdSe at 1.2 Å", "HgCdTe₂'s indices are on its ordered cell's axes, and its (100) is the (110) face of its parent zincblende"], "other_endings": ["in the same DFT with HgCdTe₂ ending in HgTe, CdTe at 2.3 Å, which ranks 0.03 J/m² behind: valence offset −0.46 eV, conduction offset +0.56 eV, dipole +0.55 eV and work of separation 0.23 J/m², with a bare ionisation energy of 5.20 eV for HgCdTe₂ and Se–Hg nearest across (its joined cell's furthest atom, of Hg, moved 1.20 Å; less sure, for a rearranged joined cell)"], "bonding": "shortest distance across 2.80 Å (Se–Cd, the film's atom first); contacts within 1.17 times their covalent radii and 0.7 Å of both atoms' shortest: Se–Cd 1.3 per nm² at 2.80–2.82 Å, Cd–Te 2.0 per nm² at 2.90–3.13 Å", "structure": {"cell_A": [[4.609, 6.555, 0.0], [-13.827, 13.11, 0.0], [0.0, 0.0, 57.6]], "symbols": "Hg Te Cd Te Hg Te Cd Te Hg Te Cd Te Hg Te Cd Te Hg Te Cd Te Hg Te Cd Te Hg Te Cd Te Hg Te Cd Te Hg Te Cd Te Hg Te Cd Te Hg Te Cd Te Hg Te Cd Te Hg Te Cd Te Hg Te Cd Te Hg Te Cd Te Hg Te Cd Te Hg Te Cd Te Hg Te Cd Te Hg Te Cd Te Hg Te Cd Te Hg Te Cd Te Hg Te Cd Te Hg Te Cd Te Hg Te Cd Te Hg Te Cd Te Cd Se Cd Se Cd Se Cd Se Cd Se Cd Se Cd Se Cd Se Cd Se Cd Se Cd Se Cd Se Cd Se Cd Se Cd Se Cd Se Cd Se Cd Se Cd Se Cd Se Cd Se Cd Se Cd Se Cd Se Cd Se Cd Se Cd Se Cd Se Cd Se Cd Se Cd Se Cd Se Cd Se Cd Se Cd Se Cd Se Cd Se Cd Se Cd Se Cd Se Cd Se Cd Se Cd Se Cd Se Cd Se Cd Se Cd Se Cd Se Cd Se Cd Se Cd Se Cd Se Cd Se Cd Se Cd Se Cd Se Cd Se Cd Se Cd Se Cd Se", "substrate_atoms": 100, "positions_from_the_learned_potential_A": [[-9.22, 12.66, 7.64], [-11.52, 11.33, 6.84], [-6.91, 16.47, 9.28], [-9.22, 14.81, 9.38], [-9.22, 13.11, 11.66], [-11.52, 11.46, 11.66], [-6.91, 16.39, 13.97], [-9.22, 14.76, 13.97], [-9.22, 13.11, 16.27], [-11.52, 11.46, 16.27], [-6.91, 16.39, 18.58], [-9.22, 14.76, 18.58], [-9.22, 13.11, 20.88], [-11.52, 11.46, 20.88], [-6.91, 16.39, 23.18], [-9.22, 14.76, 23.18], [-9.13, 13.21, 25.55], [-11.55, 11.73, 25.3], [-6.89, 16.2, 27.04], [-9.03, 14.69, 27.95], [-4.61, 6.11, 7.64], [-2.31, 11.33, 6.84], [-2.3, 9.91, 9.28], [-4.61, 8.26, 9.38], [-4.61, 6.56, 11.66], [-2.3, 11.46, 11.66], [-2.3, 9.83, 13.97], [-4.61, 8.2, 13.97], [-4.61, 6.56, 16.27], [-2.3, 11.46, 16.27], [-2.3, 9.83, 18.58], [-4.61, 8.2, 18.58], [-4.61, 6.56, 20.88], [-2.3, 11.46, 20.88], [-2.3, 9.83, 23.18], [-4.61, 8.2, 23.18], [-4.63, 6.63, 25.59], [-2.26, 11.45, 25.55], [-2.16, 9.73, 27.8], [-4.63, 8.33, 27.89], [-4.61, 12.66, 7.64], [-6.92, 11.33, 6.84], [-6.91, 9.91, 9.28], [-4.61, 14.81, 9.38], [-4.61, 13.11, 11.66], [-6.91, 11.46, 11.66], [-6.91, 9.83, 13.97], [-4.61, 14.76, 13.97], [-4.61, 13.11, 16.27], [-6.91, 11.46, 16.27], [-6.91, 9.83, 18.58], [-4.61, 14.76, 18.58], [-4.61, 13.11, 20.88], [-6.91, 11.46, 20.88], [-6.91, 9.83, 23.18], [-4.61, 14.76, 23.18], [-4.5, 13.14, 25.53], [-6.89, 11.52, 25.43], [-7.11, 9.47, 27.27], [-4.79, 14.64, 27.83], [-9.22, 19.22, 7.64], [2.3, 4.78, 6.84], [2.31, 3.36, 9.28], [0.0, 1.7, 9.38], [0.0, 0.0, 11.66], [2.3, 4.91, 11.66], [2.3, 3.28, 13.97], [-0.0, 1.65, 13.97], [0.0, 0.0, 16.27], [2.3, 4.91, 16.27], [2.3, 3.28, 18.58], [-0.0, 1.65, 18.58], [0.0, 0.0, 20.88], [2.3, 4.91, 20.88], [2.3, 3.28, 23.18], [-0.0, 1.65, 23.18], [4.34, 6.48, 25.45], [2.24, 4.6, 25.69], [-11.64, 15.74, 27.96], [-0.32, 1.33, 27.93], [-0.0, 6.11, 7.64], [-2.31, 4.78, 6.84], [-2.3, 3.36, 9.28], [0.0, 8.26, 9.38], [-0.0, 6.56, 11.66], [-2.3, 4.91, 11.66], [-2.3, 3.28, 13.97], [0.0, 8.2, 13.97], [-0.0, 6.56, 16.27], [-2.3, 4.91, 16.27], [-2.3, 3.28, 18.58], [0.0, 8.2, 18.58], [-0.0, 6.56, 20.88], [-2.3, 4.91, 20.88], [-2.3, 3.28, 23.18], [0.0, 8.2, 23.18], [0.24, 6.56, 25.49], [-2.25, 5.09, 25.36], [-2.36, 3.0, 27.08], [0.07, 8.09, 27.78], [-10.7, 10.53, 49.91], [-8.3, 16.19, 50.76], [-7.91, 13.97, 49.41], [-10.46, 13.04, 49.27], [-11.21, 12.68, 46.74], [-9.07, 18.28, 46.84], [-8.86, 15.98, 45.55], [-11.33, 15.01, 45.55], [-10.25, 10.73, 43.04], [-8.1, 16.33, 43.04], [-7.94, 14.01, 41.78], [-10.41, 13.05, 41.78], [-11.17, 12.7, 39.27], [-9.03, 18.29, 39.27], [-8.86, 15.98, 38.02], [-11.33, 15.01, 38.01], [-10.25, 10.73, 35.51], [-8.1, 16.33, 35.51], [-7.98, 14.0, 34.3], [-10.44, 13.03, 34.2], [-11.1, 12.58, 31.64], [-9.02, 18.28, 31.64], [-9.07, 15.78, 30.86], [-11.53, 15.04, 30.68], [-12.55, 14.46, 49.91], [3.69, 7.02, 50.76], [-9.76, 17.9, 49.41], [1.52, 3.86, 49.27], [0.77, 3.5, 46.74], [-1.69, 2.54, 46.84], [3.12, 6.8, 45.55], [0.65, 5.84, 45.55], [-12.09, 14.66, 43.04], [3.88, 7.15, 43.04], [-9.79, 17.94, 41.78], [1.58, 3.87, 41.78], [0.82, 3.52, 39.27], [-1.65, 2.56, 39.27], [3.12, 6.8, 38.02], [0.65, 5.84, 38.01], [-12.09, 14.66, 35.51], [3.88, 7.15, 35.51], [-9.73, 17.97, 34.19], [1.62, 3.9, 34.34], [0.73, 3.67, 31.89], [-1.7, 2.5, 31.76], [3.01, 6.74, 30.39], [0.65, 5.65, 30.24], [-0.56, 5.28, 49.91], [-2.77, 4.4, 50.76], [2.23, 8.73, 49.41], [-0.32, 7.79, 49.27], [-1.07, 7.43, 46.74], [-3.54, 6.48, 46.84], [-3.33, 4.18, 45.55], [-1.19, 9.77, 45.55], [-0.11, 5.49, 43.04], [-2.57, 4.53, 43.04], [2.2, 8.77, 41.78], [-0.27, 7.8, 41.78], [-1.03, 7.45, 39.27], [-3.5, 6.49, 39.27], [-3.33, 4.18, 38.02], [-1.19, 9.77, 38.01], [-0.11, 5.49, 35.51], [-2.57, 4.53, 35.51], [2.15, 8.72, 34.29], [-0.32, 7.78, 34.17], [-0.84, 7.34, 31.55], [-3.4, 6.48, 31.76], [-3.7, 4.0, 31.1], [-1.47, 9.78, 30.52], [-2.41, 9.22, 49.91], [-4.61, 8.33, 50.76], [-4.23, 6.1, 49.41], [-2.16, 11.73, 49.27], [-2.91, 11.36, 46.74], [-5.38, 10.41, 46.84], [-5.18, 8.11, 45.55], [-3.03, 13.7, 45.55], [-1.95, 9.42, 43.04], [-4.42, 8.46, 43.04], [-4.26, 6.14, 41.78], [-2.11, 11.74, 41.78], [-2.87, 11.39, 39.27], [-5.34, 10.43, 39.27], [-5.18, 8.11, 38.02], [-3.03, 13.7, 38.01], [-1.95, 9.42, 35.51], [-4.42, 8.46, 35.51], [-4.2, 6.17, 34.25], [-2.06, 11.76, 34.36], [-2.99, 11.41, 31.95], [-5.41, 10.3, 31.75], [-5.35, 7.85, 30.64], [-3.14, 13.52, 30.5], [-4.25, 13.15, 49.91], [-6.45, 12.26, 50.76], [-6.07, 10.04, 49.41], [-8.62, 9.1, 49.27], [-4.76, 15.3, 46.74], [-7.22, 14.34, 46.84], [-7.02, 12.04, 45.55], [-9.49, 11.08, 45.55], [-3.79, 13.35, 43.04], [-6.26, 12.39, 43.04], [-6.1, 10.08, 41.78], [-8.56, 9.11, 41.78], [-4.72, 15.32, 39.27], [-7.18, 14.36, 39.27], [-7.02, 12.04, 38.02], [-9.49, 11.08, 38.01], [-3.79, 13.35, 35.51], [-6.26, 12.39, 35.51], [-6.14, 10.05, 34.29], [-8.6, 9.11, 34.25], [-9.18, 8.81, 31.67], [-7.1, 14.38, 31.83], [-7.33, 11.93, 31.06], [-9.55, 11.01, 30.23]], "relaxed_positions_A": [[-9.22, 12.66, 7.64], [-11.52, 11.33, 6.84], [-6.91, 16.47, 9.28], [-9.22, 14.81, 9.38], [-9.22, 13.11, 11.66], [-11.52, 11.46, 11.66], [-6.91, 16.39, 13.97], [-9.22, 14.76, 13.97], [-9.22, 13.11, 16.27], [-11.52, 11.46, 16.27], [-6.91, 16.39, 18.58], [-9.22, 14.76, 18.58], [-9.22, 13.11, 20.88], [-11.52, 11.46, 20.88], [-6.91, 16.39, 23.18], [-9.22, 14.76, 23.18], [-9.11, 13.18, 25.53], [-11.56, 11.75, 25.28], [-6.89, 16.22, 27.01], [-9.03, 14.7, 27.92], [-4.61, 6.11, 7.64], [-2.31, 11.33, 6.84], [-2.3, 9.91, 9.28], [-4.61, 8.26, 9.38], [-4.61, 6.56, 11.66], [-2.3, 11.46, 11.66], [-2.3, 9.83, 13.97], [-4.61, 8.2, 13.97], [-4.61, 6.56, 16.27], [-2.3, 11.46, 16.27], [-2.3, 9.83, 18.58], [-4.61, 8.2, 18.58], [-4.61, 6.56, 20.88], [-2.3, 11.46, 20.88], [-2.3, 9.83, 23.18], [-4.61, 8.2, 23.18], [-4.65, 6.62, 25.57], [-2.27, 11.45, 25.55], [-2.16, 9.72, 27.79], [-4.62, 8.31, 27.88], [-4.61, 12.66, 7.64], [-6.92, 11.33, 6.84], [-6.91, 9.91, 9.28], [-4.61, 14.81, 9.38], [-4.61, 13.11, 11.66], [-6.91, 11.46, 11.66], [-6.91, 9.83, 13.97], [-4.61, 14.76, 13.97], [-4.61, 13.11, 16.27], [-6.91, 11.46, 16.27], [-6.91, 9.83, 18.58], [-4.61, 14.76, 18.58], [-4.61, 13.11, 20.88], [-6.91, 11.46, 20.88], [-6.91, 9.83, 23.18], [-4.61, 14.76, 23.18], [-4.5, 13.16, 25.52], [-6.87, 11.5, 25.44], [-7.1, 9.44, 27.27], [-4.81, 14.66, 27.82], [-9.22, 19.22, 7.64], [2.3, 4.78, 6.84], [2.31, 3.36, 9.28], [0.0, 1.7, 9.38], [0.0, 0.0, 11.66], [2.3, 4.91, 11.66], [2.3, 3.28, 13.97], [0.0, 1.65, 13.97], [0.0, 0.0, 16.27], [2.3, 4.91, 16.27], [2.3, 3.28, 18.58], [0.0, 1.65, 18.58], [0.0, 0.0, 20.88], [2.3, 4.91, 20.88], [2.3, 3.28, 23.18], [0.0, 1.65, 23.18], [4.3, 6.48, 25.45], [2.24, 4.58, 25.7], [-11.64, 15.72, 27.98], [-0.31, 1.32, 27.93], [-0.0, 6.11, 7.64], [-2.31, 4.78, 6.84], [-2.3, 3.36, 9.28], [0.0, 8.26, 9.38], [0.0, 6.56, 11.66], [-2.3, 4.91, 11.66], [-2.3, 3.28, 13.97], [0.0, 8.2, 13.97], [0.0, 6.56, 16.27], [-2.3, 4.91, 16.27], [-2.3, 3.28, 18.58], [0.0, 8.2, 18.58], [0.0, 6.56, 20.88], [-2.3, 4.91, 20.88], [-2.3, 3.28, 23.18], [0.0, 8.2, 23.18], [0.26, 6.56, 25.48], [-2.24, 5.1, 25.35], [-2.34, 2.99, 27.05], [0.08, 8.1, 27.76], [-10.7, 10.52, 49.91], [-8.29, 16.19, 50.76], [-7.91, 13.97, 49.4], [-10.45, 13.03, 49.26], [-11.2, 12.67, 46.74], [-9.06, 18.27, 46.83], [-8.86, 15.97, 45.55], [-11.32, 15.01, 45.54], [-10.24, 10.73, 43.04], [-8.1, 16.32, 43.04], [-7.93, 14.01, 41.78], [-10.4, 13.04, 41.78], [-11.16, 12.69, 39.27], [-9.02, 18.29, 39.27], [-8.86, 15.97, 38.01], [-11.32, 15.01, 38.01], [-10.24, 10.73, 35.5], [-8.1, 16.32, 35.5], [-7.97, 13.99, 34.3], [-10.43, 13.02, 34.2], [-11.1, 12.59, 31.64], [-9.02, 18.27, 31.63], [-9.06, 15.76, 30.86], [-11.53, 15.04, 30.69], [-12.54, 14.46, 49.91], [3.7, 7.01, 50.76], [-9.75, 17.9, 49.4], [1.53, 3.85, 49.26], [0.78, 3.49, 46.74], [-1.68, 2.54, 46.83], [3.13, 6.8, 45.55], [0.66, 5.83, 45.54], [-12.08, 14.66, 43.04], [3.89, 7.15, 43.04], [-9.78, 17.94, 41.78], [1.58, 3.87, 41.78], [0.82, 3.52, 39.27], [-1.64, 2.56, 39.27], [3.13, 6.8, 38.01], [0.66, 5.83, 38.01], [-12.08, 14.66, 35.5], [3.89, 7.15, 35.5], [-9.72, 17.97, 34.18], [1.63, 3.9, 34.34], [0.73, 3.67, 31.91], [-1.7, 2.5, 31.75], [3.02, 6.74, 30.39], [0.65, 5.64, 30.24], [-0.56, 5.28, 49.91], [-2.76, 4.39, 50.76], [2.23, 8.72, 49.4], [-0.31, 7.79, 49.26], [-1.06, 7.43, 46.74], [-3.53, 6.47, 46.83], [-3.32, 4.17, 45.55], [-1.18, 9.77, 45.54], [-0.1, 5.48, 43.04], [-2.56, 4.52, 43.04], [2.21, 8.76, 41.78], [-0.26, 7.8, 41.78], [-1.02, 7.45, 39.27], [-3.49, 6.49, 39.27], [-3.32, 4.17, 38.01], [-1.18, 9.77, 38.01], [-0.1, 5.48, 35.5], [-2.56, 4.52, 35.5], [2.15, 8.72, 34.29], [-0.31, 7.78, 34.16], [-0.84, 7.34, 31.55], [-3.39, 6.46, 31.74], [-3.72, 3.98, 31.09], [-1.49, 9.76, 30.53], [-2.4, 9.21, 49.91], [-4.6, 8.32, 50.76], [-4.22, 6.1, 49.4], [-2.16, 11.72, 49.26], [-2.9, 11.36, 46.74], [-5.37, 10.41, 46.83], [-5.17, 8.11, 45.55], [-3.02, 13.7, 45.54], [-1.94, 9.42, 43.04], [-4.41, 8.46, 43.04], [-4.25, 6.14, 41.78], [-2.1, 11.73, 41.78], [-2.86, 11.38, 39.27], [-5.33, 10.42, 39.27], [-5.17, 8.11, 38.01], [-3.02, 13.7, 38.01], [-1.94, 9.42, 35.5], [-4.41, 8.46, 35.5], [-4.19, 6.17, 34.24], [-2.04, 11.76, 34.37], [-2.99, 11.41, 31.97], [-5.4, 10.32, 31.75], [-5.33, 7.86, 30.66], [-3.1, 13.52, 30.53], [-4.24, 13.15, 49.91], [-6.44, 12.26, 50.76], [-6.06, 10.03, 49.4], [-8.61, 9.1, 49.26], [-4.75, 15.29, 46.74], [-7.21, 14.34, 46.83], [-7.01, 12.04, 45.55], [-9.48, 11.08, 45.54], [-3.78, 13.35, 43.04], [-6.25, 12.39, 43.04], [-6.09, 10.07, 41.78], [-8.56, 9.11, 41.78], [-4.71, 15.32, 39.27], [-7.17, 14.36, 39.27], [-7.01, 12.04, 38.01], [-9.48, 11.08, 38.01], [-3.78, 13.35, 35.5], [-6.25, 12.39, 35.5], [-6.13, 10.04, 34.29], [-8.59, 9.11, 34.24], [-9.16, 8.81, 31.65], [-7.08, 14.38, 31.83], [-7.32, 11.93, 31.05], [-9.56, 11.01, 30.22]], "largest_force_eV_per_A": 0.021}, "run_times": ["structure search with the learned potential PET-MAD and D3 (220 atoms): 410 s on 16 vCPUs (AMD EPYC).", "r²SCAN+rVV10 potentials and edges of a bulk crystal in our DFT code, 2 runs (4 atoms): 4 to 6 s each on 16 vCPUs (AMD EPYC).", "HSE06 band edges of a bulk crystal in our DFT code, 2 runs (4 atoms): 8 to 26 s each on 16 vCPUs (AMD EPYC, Intel Xeon).", "r²SCAN+rVV10 relaxation of a slab in our DFT code, 2 runs (220 atoms): 728 to 1,173 s each on 60 vCPUs (AMD EPYC, Intel Xeon).", "r²SCAN+rVV10 single point of a slab in our DFT code, 2 runs (220 atoms): 318 to 509 s each on 60 vCPUs (AMD EPYC).", "r²SCAN+rVV10 relaxation of a slab in our DFT code, 3 runs (100 to 120 atoms): 133 to 403 s each on 16 vCPUs (AMD EPYC, Intel Xeon).", "r²SCAN+rVV10 single point of a slab in our DFT code, 3 runs (100 to 120 atoms): 216 to 290 s each on 16 vCPUs (AMD EPYC).", "r²SCAN+rVV10 relaxation of a slab in our DFT code, with no result as it stopped with an error, 4 runs: 352 to 386 s each on 16 vCPUs (AMD EPYC)."]}